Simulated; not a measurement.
{"material": "Pmn2₁ Cu₂ZnSiS₄(010) on R3m InSe(0001)", "family": "junctions of semiconductors and insulators", "design": {"substrate": "InSe R3m", "film": "Cu2ZnSiS4", "fit": 1}, "method": "One abrupt interface between two stoichiometric slabs in vacuum, at 0 K, with the film strained to the substrate. Indices are on the axes of each space group's standard setting. Each crystal was relaxed beforehand in r²SCAN+rVV10 in VASP. The learned potential PET-MAD ranked its faces and endings, and with D3 chose the arrangement, and but for magnetic metals and some other magnets set the film's thinning and inner displacements and each slab's far face, which DFT holds as they are. r²SCAN+rVV10 in our DFT code (PAW, 480 eV, dipole correction) relaxed up to 6 Å on each side of the interface, and the same atoms of each slab alone, for up to three pairs of endings. The values are those of the pair with the highest work of separation less the cost of its two cuts, which is the potential's less what the bare slabs gain in DFT. Band edges are those of the unstrained bulk crystals in HSE06, plus any spin–orbit shift from r²SCAN in VASP, lined up by the atoms' potentials in each slab's middle, and followed to the interface along any field there.", "check_against_measurements": {"summary": "The valence offsets were compared with published measurements on 103 pairs, whatever face was measured, and the conduction offsets on 40, many of them derived from measured gaps. They were 0.91 and 0.93 eV off (root mean square). Half of the valence offsets were within 0.38 eV, but 19 missed by over 1 eV, and the worst by 3.9 eV. Sorted afterwards, those with a face that is said to be made neutral by a partly filled plane, or with a warning of a field, did no better than predicting no change, and those with a gap of over 6 eV were about 1.2 eV off. The work and the dipole are unchecked. About a fifth of the library was added after this comparison: most of its magnets, ordered alloys and semimetals, every crystal of over 24 atoms, and those with Pr, Nd or a noble gas.", "properties": {"valence offset": {"bar": "missed, with a mean error in a change of 0.92 eV, against a bar of 0.35 and 1.76 for predicting no change", "least_change_taken_as_resolved": "0.95 eV"}, "conduction offset": {"bar": "missed, with a mean error in a change of 0.70 eV, against a bar of 0.35 and 1.42 for predicting no change", "least_change_taken_as_resolved": "0.95 eV"}}}, "known_limit": "Our DFT code often warns that a k-mesh, which is shifted off Γ, lacks the crystal's symmetry. For 107 bulk crystals with that warning, the HSE06 gaps were within 0.1 eV of VASP's. Its effect on the slabs is untested.", "warnings": ["Nothing tests how far the two crystals would react in time, or whether this interface could be grown. Other faces, endings or oxygen contents can give very different values."], "substrate": {"formula": "InSe", "space_group": "R3m", "lattice_lengths_A": [4.022, 4.022, 25.297], "face": "(0001)", "cells_in_the_ending": 1, "outer_planes_before_relaxing": "Se, In at 1.3 Å", "on_the_relaxed_bare_face": "each element's outermost atom lies at a depth of 0.0 Å for Se and 1.3 Å for In", "hse06_gap_eV": 1.12, "r2scan_rvv10_gap_without_spin_orbit_coupling_eV": 0.8, "spin_orbit_coupling_included": true, "bare_ionisation_energy_eV": 5.68, "bare_electron_affinity_eV": 4.56}, "film": {"formula": "Cu2ZnSiS4", "space_group": "Pmn2_1", "lattice_lengths_A": [7.283, 6.384, 6.099], "face": "(010)", "cells_in_the_ending": 1, "outer_planes_before_relaxing": "Cu₂S₂, ZnSiS₂ at 1.1 Å", "on_the_relaxed_bare_face": "each element's outermost atom lies at a depth of 0.0 Å for S, 0.7 Å for Cu, 1.1 Å for Si and 1.4 Å for Zn", "note": "The lattice lengths are the unstrained crystal's, and the bare levels the strained film's.", "hse06_gap_eV": 2.7, "r2scan_rvv10_gap_without_spin_orbit_coupling_eV": 1.81, "spin_orbit_coupling_included": true, "bare_ionisation_energy_eV": 5.76, "bare_electron_affinity_eV": 3.06}, "fit": "2 cells of Cu₂ZnSiS₄(010) on 6 of InSe(0001), with [100] along [10-10], in 84.1 Å² and 168 atoms; the film is strained by −1.1% and −4.3% in the plane and +2.8% along its normal", "values": {"valence_offset_eV": -0.11, "conduction_offset_eV": 1.47, "work_of_separation_J_per_m2": 0.26, "shortest_distance_across_A": 3.45, "interface_dipole_eV": -0.03, "alignment": "between types I and II, as the two valence edges are nearly level"}, "standard_errors": {}, "definitions": {"valence_offset_eV": "The film's valence edge less the substrate's.", "conduction_offset_eV": "The film's conduction edge less the substrate's.", "work_of_separation_J_per_m2": "The energy to part the interface into two relaxed slabs, with the film still strained.", "shortest_distance_across_A": "The shortest distance between an atom of the substrate and one of the film.", "interface_dipole_eV": "How far joining raises the film's levels against the substrate's, from where a common vacuum level puts them."}, "search": ["the learned potential PET-MAD, with D3's dispersion, relaxed 32 placings, and has a work of separation of 0.28 J/m² for this one", "InSe ends, before relaxing and in one cell of its face, in Se, In at 1.3 Å", "Cu₂ZnSiS₄ ends, before relaxing and in one cell of its face, in Cu₂S₂, ZnSiS₂ at 1.1 Å"], "other_endings": [], "bonding": "shortest distance across 3.45 Å (S–Se, the film's atom first); contacts within 1.17 times their covalent radii and 0.7 Å of both atoms' shortest: none", "structure": {"cell_A": [[0.0, 6.966, 0.0], [-12.066, 0.0, 0.0], [0.0, 0.0, 56.0]], "symbols": "Se In In Se Se In In Se Se In In Se Se In In Se Se In In Se Se In In Se Se In In Se Se In In Se Se In In Se Se In In Se Se In In Se Se In In Se Se In In Se Se In In Se Se In In Se Se In In Se Se In In Se Se In In Se S S Cu Cu S Si Zn S S Zn Si S Cu Cu S S S S Cu Cu S Si Zn S S Zn Si S Cu Cu S S S S Cu Cu S Si Zn S S Zn Si S Cu Cu S S S S Cu Cu S Si Zn S S Zn Si S Cu Cu S S S S Cu Cu S Si Zn S S Zn Si S Cu Cu S S S S Cu Cu S Si Zn S S Zn Si S Cu Cu S S", "substrate_atoms": 72, "positions_from_the_learned_potential_A": [[-6.03, 3.49, 6.56], [-8.04, 2.33, 7.83], [-8.04, 2.32, 10.63], [-4.02, 0.0, 11.9], [-8.04, 2.32, 15.0], [-6.03, 1.16, 16.27], [-6.03, 1.16, 19.06], [-8.04, 2.32, 20.33], [-6.03, 1.16, 23.43], [-8.04, 6.96, 24.7], [-10.06, 3.51, 27.5], [-6.05, 1.14, 28.79], [-8.04, 0.01, 6.56], [-10.05, 5.81, 7.83], [-10.06, 5.81, 10.63], [-6.03, 3.48, 11.9], [-10.06, 5.81, 15.0], [-8.04, 4.64, 16.27], [-8.04, 4.64, 19.06], [-10.06, 5.81, 20.33], [-8.04, 4.64, 23.43], [-10.06, 3.49, 24.7], [-0.03, 6.93, 27.48], [-8.03, 4.63, 28.81], [-2.01, 3.49, 6.56], [-4.02, 2.33, 7.83], [-4.02, 2.32, 10.63], [-0.0, 0.0, 11.9], [-4.02, 2.32, 15.0], [-2.01, 1.16, 16.27], [-2.01, 1.16, 19.06], [-4.02, 2.32, 20.33], [-2.01, 1.16, 23.43], [-4.02, 0.01, 24.7], [-6.06, 3.45, 27.49], [-2.01, 1.14, 28.78], [-4.02, 0.01, 6.56], [-6.03, 5.81, 7.83], [-6.03, 5.81, 10.63], [-2.01, 3.48, 11.9], [-6.03, 5.81, 15.0], [-4.02, 4.64, 16.27], [-4.02, 4.64, 19.06], [-6.03, 5.81, 20.33], [-4.02, 4.64, 23.43], [-6.04, 3.48, 24.7], [-8.02, 6.93, 27.48], [-4.03, 4.63, 28.7], [-10.05, 3.49, 6.56], [-12.06, 2.33, 7.83], [-0.0, 2.32, 10.63], [-8.04, 0.0, 11.9], [-0.0, 2.32, 15.0], [-10.06, 1.16, 16.27], [-10.06, 1.16, 19.06], [0.0, 2.32, 20.33], [-10.06, 1.16, 23.43], [-0.01, 6.96, 24.69], [-1.99, 3.45, 27.5], [-10.06, 1.15, 28.66], [-12.06, 0.01, 6.56], [-2.01, 5.81, 7.83], [-2.01, 5.81, 10.63], [-10.06, 3.48, 11.9], [-2.01, 5.81, 15.0], [-12.07, 4.64, 16.27], [0.0, 4.64, 19.06], [-2.01, 5.81, 20.33], [-0.0, 4.64, 23.43], [-2.01, 3.48, 24.7], [-4.03, 0.01, 27.5], [-0.01, 4.63, 28.82], [-6.97, 6.32, 49.44], [-6.97, 2.95, 49.44], [-9.01, 6.44, 48.68], [-9.0, 2.83, 48.68], [-10.25, 4.63, 48.31], [-6.36, 4.64, 48.31], [-6.49, 1.15, 48.07], [-10.15, 1.15, 47.83], [-7.05, 4.63, 46.26], [-9.37, 4.64, 46.15], [-9.37, 1.15, 45.86], [-7.24, 1.15, 45.88], [-0.25, 6.29, 44.91], [-0.25, 2.97, 44.91], [-10.07, 6.41, 44.81], [-10.07, 2.86, 44.81], [-7.04, 6.3, 42.76], [-7.04, 2.96, 42.76], [-9.29, 6.42, 42.69], [-9.29, 2.84, 42.69], [-10.24, 4.63, 41.67], [-6.34, 4.63, 41.64], [-6.36, 1.15, 41.49], [-10.08, 1.15, 41.38], [-7.06, 4.63, 39.64], [-9.38, 4.63, 39.54], [-9.35, 1.15, 39.38], [-7.22, 1.15, 39.36], [-0.24, 6.32, 38.34], [-0.24, 2.93, 38.34], [-10.06, 6.44, 38.27], [-10.05, 2.82, 38.27], [-7.04, 6.33, 36.21], [-7.04, 2.93, 36.21], [-9.29, 6.44, 36.12], [-9.29, 2.81, 36.12], [-10.25, 4.63, 35.16], [-6.34, 4.63, 35.15], [-6.34, 1.15, 34.89], [-10.06, 1.15, 34.8], [-7.11, 4.63, 33.17], [-9.46, 4.64, 33.0], [-9.38, 1.15, 32.76], [-7.23, 1.15, 32.74], [-12.05, 6.31, 32.27], [-12.05, 2.95, 32.28], [-9.98, 6.42, 31.64], [-9.98, 2.85, 31.64], [-0.94, 6.32, 49.44], [-0.94, 2.95, 49.44], [-2.97, 6.44, 48.68], [-2.97, 2.83, 48.68], [-4.21, 4.63, 48.31], [-0.33, 4.64, 48.31], [-0.45, 1.15, 48.07], [-4.12, 1.15, 47.83], [-1.02, 4.63, 46.26], [-3.33, 4.64, 46.15], [-3.33, 1.15, 45.86], [-1.2, 1.15, 45.88], [-6.28, 6.29, 44.91], [-6.28, 2.97, 44.91], [-4.04, 6.41, 44.81], [-4.03, 2.86, 44.81], [-1.01, 6.3, 42.76], [-1.0, 2.96, 42.76], [-3.26, 6.42, 42.69], [-3.25, 2.84, 42.69], [-4.21, 4.63, 41.67], [-0.3, 4.63, 41.64], [-0.33, 1.15, 41.49], [-4.05, 1.15, 41.38], [-1.03, 4.63, 39.64], [-3.35, 4.63, 39.54], [-3.32, 1.15, 39.38], [-1.19, 1.15, 39.36], [-6.27, 6.32, 38.34], [-6.27, 2.93, 38.34], [-4.02, 6.44, 38.27], [-4.02, 2.82, 38.27], [-1.01, 6.34, 36.21], [-1.02, 2.93, 36.21], [-3.26, 6.44, 36.12], [-3.26, 2.82, 36.12], [-4.21, 4.63, 35.14], [-0.31, 4.63, 35.16], [-0.31, 1.15, 34.88], [-4.03, 1.15, 34.8], [-1.09, 4.63, 33.18], [-3.45, 4.63, 32.96], [-3.34, 1.15, 32.76], [-1.19, 1.14, 32.73], [-6.01, 6.32, 32.28], [-6.01, 2.94, 32.28], [-3.95, 6.44, 31.62], [-3.95, 2.83, 31.61]], "relaxed_positions_A": [[-6.03, 3.49, 6.56], [-8.04, 2.33, 7.83], [-8.04, 2.32, 10.63], [-4.02, 0.0, 11.9], [-8.04, 2.32, 15.0], [-6.03, 1.16, 16.27], [-6.03, 1.16, 19.06], [-8.04, 2.32, 20.33], [-6.03, 1.16, 23.43], [-8.04, 6.96, 24.69], [-10.06, 3.51, 27.5], [-6.05, 1.15, 28.78], [-8.04, 0.01, 6.56], [-10.05, 5.81, 7.83], [-10.06, 5.81, 10.63], [-6.03, 3.48, 11.9], [-10.06, 5.81, 15.0], [-8.04, 4.64, 16.27], [-8.04, 4.64, 19.06], [-10.06, 5.81, 20.33], [-8.04, 4.64, 23.43], [-10.06, 3.49, 24.7], [-0.03, 6.94, 27.47], [-8.03, 4.64, 28.79], [-2.01, 3.49, 6.56], [-4.02, 2.33, 7.83], [-4.02, 2.32, 10.63], [0.0, 0.0, 11.9], [-4.02, 2.32, 15.0], [-2.01, 1.16, 16.27], [-2.01, 1.16, 19.06], [-4.02, 2.32, 20.33], [-2.01, 1.16, 23.43], [-4.02, 0.01, 24.7], [-6.06, 3.46, 27.47], [-2.0, 1.15, 28.77], [-4.02, 0.01, 6.56], [-6.03, 5.81, 7.83], [-6.03, 5.81, 10.63], [-2.01, 3.48, 11.9], [-6.03, 5.81, 15.0], [-4.02, 4.64, 16.27], [-4.02, 4.64, 19.06], [-6.03, 5.81, 20.33], [-4.02, 4.64, 23.43], [-6.04, 3.48, 24.69], [-8.02, 6.94, 27.47], [-4.03, 4.63, 28.68], [-10.05, 3.49, 6.56], [-12.06, 2.33, 7.83], [0.0, 2.32, 10.63], [-8.04, 0.0, 11.9], [0.0, 2.32, 15.0], [-10.06, 1.16, 16.27], [-10.06, 1.16, 19.06], [0.0, 2.32, 20.33], [-10.06, 1.16, 23.43], [-0.01, 6.96, 24.69], [-1.99, 3.46, 27.49], [-10.06, 1.15, 28.65], [-12.06, 0.01, 6.56], [-2.01, 5.81, 7.83], [-2.01, 5.81, 10.63], [-10.06, 3.48, 11.9], [-2.01, 5.81, 15.0], [-12.07, 4.64, 16.27], [0.0, 4.64, 19.06], [-2.01, 5.81, 20.33], [0.0, 4.64, 23.43], [-2.01, 3.48, 24.7], [-4.03, 0.02, 27.49], [-0.01, 4.64, 28.81], [-6.98, 6.32, 49.46], [-6.98, 2.95, 49.46], [-9.01, 6.44, 48.7], [-9.01, 2.83, 48.7], [-10.25, 4.64, 48.32], [-6.37, 4.64, 48.32], [-6.49, 1.16, 48.08], [-10.16, 1.15, 47.85], [-7.05, 4.64, 46.28], [-9.37, 4.64, 46.17], [-9.37, 1.15, 45.87], [-7.24, 1.15, 45.9], [-0.25, 6.3, 44.93], [-0.25, 2.97, 44.93], [-10.07, 6.41, 44.83], [-10.07, 2.87, 44.83], [-7.04, 6.31, 42.77], [-7.04, 2.96, 42.77], [-9.29, 6.42, 42.71], [-9.29, 2.84, 42.71], [-10.24, 4.63, 41.69], [-6.34, 4.63, 41.66], [-6.37, 1.15, 41.51], [-10.08, 1.15, 41.4], [-7.07, 4.63, 39.66], [-9.39, 4.63, 39.56], [-9.35, 1.15, 39.4], [-7.23, 1.15, 39.38], [-0.25, 6.33, 38.36], [-0.24, 2.94, 38.36], [-10.06, 6.44, 38.29], [-10.06, 2.82, 38.29], [-7.05, 6.34, 36.22], [-7.05, 2.93, 36.22], [-9.29, 6.44, 36.14], [-9.29, 2.82, 36.14], [-10.25, 4.63, 35.16], [-6.34, 4.63, 35.16], [-6.33, 1.15, 34.89], [-10.06, 1.15, 34.8], [-7.1, 4.63, 33.17], [-9.44, 4.63, 33.01], [-9.38, 1.15, 32.76], [-7.23, 1.15, 32.75], [-12.07, 6.32, 32.25], [-12.07, 2.94, 32.25], [-9.98, 6.41, 31.65], [-9.98, 2.86, 31.66], [-0.94, 6.32, 49.46], [-0.94, 2.95, 49.46], [-2.98, 6.44, 48.7], [-2.97, 2.83, 48.7], [-4.22, 4.64, 48.32], [-0.34, 4.64, 48.32], [-0.46, 1.16, 48.08], [-4.12, 1.15, 47.85], [-1.02, 4.64, 46.28], [-3.34, 4.64, 46.17], [-3.34, 1.15, 45.87], [-1.21, 1.15, 45.9], [-6.29, 6.3, 44.93], [-6.28, 2.97, 44.93], [-4.04, 6.41, 44.83], [-4.04, 2.87, 44.83], [-1.01, 6.31, 42.77], [-1.01, 2.96, 42.77], [-3.26, 6.42, 42.71], [-3.26, 2.84, 42.71], [-4.21, 4.63, 41.69], [-0.31, 4.63, 41.66], [-0.33, 1.15, 41.51], [-4.05, 1.15, 41.4], [-1.04, 4.63, 39.66], [-3.35, 4.63, 39.56], [-3.32, 1.15, 39.4], [-1.19, 1.15, 39.38], [-6.28, 6.33, 38.36], [-6.27, 2.94, 38.36], [-4.03, 6.44, 38.29], [-4.02, 2.82, 38.29], [-1.02, 6.34, 36.22], [-1.02, 2.92, 36.22], [-3.26, 6.43, 36.14], [-3.26, 2.83, 36.14], [-4.21, 4.63, 35.14], [-0.31, 4.63, 35.17], [-0.3, 1.15, 34.89], [-4.02, 1.15, 34.81], [-1.08, 4.63, 33.18], [-3.42, 4.63, 32.97], [-3.34, 1.15, 32.77], [-1.19, 1.15, 32.74], [-6.03, 6.33, 32.26], [-6.03, 2.94, 32.25], [-3.95, 6.43, 31.63], [-3.94, 2.83, 31.63]], "largest_force_eV_per_A": 0.013}, "run_times": ["structure search with the learned potential PET-MAD and D3 (168 atoms): 365 s on 16 vCPUs (Intel Xeon).", "r²SCAN+rVV10 potentials and edges of a bulk crystal in our DFT code, 2 runs (4 to 16 atoms): 8 to 27 s each on 16 vCPUs (AMD EPYC, Intel Xeon).", "HSE06 band edges of a bulk crystal in our DFT code, 2 runs (4 to 16 atoms): 13 to 15 s each on 16 vCPUs (AMD EPYC).", "r²SCAN+rVV10 relaxation of a slab in our DFT code, 3 runs (72 to 168 atoms): 54 to 370 s each on 16 vCPUs (AMD EPYC).", "r²SCAN+rVV10 single point of a slab in our DFT code, 3 runs (72 to 168 atoms): 41 to 223 s each on 16 vCPUs (AMD EPYC)."]}